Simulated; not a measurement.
{"formula": "La6Sn2AsSe3", "space_group": "C2/m", "property": "Bader charges", "method": {"name": "r²SCAN+rVV10, with Bader's analysis of the density", "program": "our DFT code", "known_error": "In our tests on over 100 crystals, our DFT code's and VASP's mean charges of an element differed by 0.01 e in the median, and by about 0.3 e at most, in perchlorates, where our DFT code's match a calculation with all the electrons."}, "notes": ["Sites are numbered by element in the order of the structure's list, and are given only where an element's atoms differ by 0.05 e or more.", "A Bader charge is not an oxidation state: in a salt it's usually smaller, and in an alloy it also counts how the atoms share the space.", "Our own script averages the atoms' charges, and gives any maximum of the density on a bond between two like atoms of a non-metal or metalloid to those atoms.", "Electrons between the atoms, as in an electride, count as an atom's unless the density has a maximum there.", "The values leave out spin–orbit coupling."], "values": {"mean_charges_e": {"La": 1.58, "Sn": -1.73, "As": -1.76, "Se": -1.41}, "charges_of_unlike_sites_e": {"La1": 1.57, "La2": 1.54, "La3": 1.62}, "mean_basin_volumes_Å3": {"La": 24.2, "Sn": 42.4, "As": 36.5, "Se": 35.2}}, "structure": {"cell": {"a": 19.324, "b": 4.45, "c": 8.863, "beta": 102.75}, "sites": [["La", "4i", 0.164, 0, 0.0774], ["La", "4i", 0.1646, 0, 0.5864], ["La", "4i", 0.5005, 0, 0.7581], ["Sn", "4i", 0.3339, 0, 0.6688], ["As", "2a", 0, 0, 0], ["Se", "2c", 0, 0, 0.5], ["Se", "4i", 0.3339, 0, 0.166]], "relaxed_in": "r²SCAN+rVV10", "starting_structure": "a guess, made by putting other elements into a known structure and scaling its cell"}, "ground_state": {"method": "r²SCAN+rVV10", "program": "our DFT code", "energy_above_hull_meV_per_atom": 30, "magnetic_order": "none"}, "run_times": {"this_property": ["Our DFT code, r²SCAN+rVV10 single point with Bader charges (12 atoms, 270 k-points): 28 s on 16 vCPUs (AMD EPYC)."]}}